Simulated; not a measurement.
{"property": "binding of a point defect to a dislocation", "host": "Zr", "host_structure": "hcp", "dislocation": "prismatic ⟨a⟩ edge dislocation", "burgers_vector": "1/3⟨11-20⟩, 3.18 Å long", "line": "[0001]", "glide_plane": "{1-100}", "defect": "Pt in place of Zr", "series": ["Substitutes for Zr, and its vacancy, at the prismatic ⟨a⟩ edge dislocation in Zr, by defect", "Pt in place of Zr at the dislocations of Zr, by dislocation", "Substitutional Pt at the prismatic ⟨a⟩ edge dislocation in hcp elements, by host"], "definition": "The defect's energy in the perfect crystal less that at its best place found at the core, each over the same cell without it, so that a positive value means attraction. The defect is defined by the atoms added and removed, and may take any shape.", "cell": "A periodic cell of 648 atoms, 10.2 Å long along the line, has two straight dislocations of opposite sign. Each lies 25 Å from the nearest other, and the cell was strained to cancel its mean normal stresses across the line, which leaves shear stresses of up to 0.1 GPa. Like dislocations repeat every 43 Å on a glide plane, which makes a split or spread core narrower than a lone one. One dislocation takes the defect.", "method": "Plane-wave PAW DFT in our DFT code, at 0 K, with no vibrations or spin–orbit coupling. Every run has a cutoff of 330 eV (the middle of its fade, and below the program's default for many elements) and Gaussian smearing of 0.25 eV. PBEsol relaxed the structures, at its own lattice. The values in r²SCAN and RPBE are single points on those, scaled to each one's own volume. Each supercell's energy follows our DFT code's search for lower electronic states, magnetic ones included. The reference is a perfect supercell of 256 atoms with the same length along the line. Forces are under 0.02 eV/Å, with the atoms over 13 Å across the line from the defect held, on a 1×1×2 k-mesh that is shifted by a quarter step. Half-shifted meshes of 2×2×6 and 3×3×6 in the two cells, run from the same moments with no new search, change PBEsol's binding by +0.01 eV, which is added to each method's value. They also decide between places within 0.08 eV.", "search": "At the core the learned potential PET-MAD made 47 relaxations, from unlike sites and from random leaps. DFT relaxed 4 structures: the lowest of those and some sites picked for their strain or bonding. The perfect crystal was searched likewise, with 1 in DFT.", "known_errors": "This kind of calculation narrowly missed its check against measurements. r²SCAN gave 9 of 13 bindings within a factor of 1.5 (median error 18%), while H in Al, N in Fe, O in Ta and Ag in Al were 36 to 70% too weak. Differences between like cases had 13 of 16 signs right, but a median error of 53%, where 50% was allowed. That covers only the hosts Al, Fe, Ni, Cu, Ag, Ta and W. In a test with embedded-atom potentials, this cell bound a vacancy 27% more strongly in Mg and 57% more strongly in Zr than a cell over twice as wide. In 5 DFT repeats, a line at least half as long again changed the binding by 0.015 eV (3%) on average. In 11 random cases, a search twice as wide and from another seed changed none by over 0.03 eV (3%). On nine bindings in Al, Cu, Mo and W, eight of them in smaller cells, r²SCAN in VASP differed by 0.012 eV (2%) on average, and by at most 0.035 eV (9%). On 27 in Al, Nb and Ta it differed by 0.029 eV (4%) on average, and most for Fe, whose moments differed too: by 0.12 eV (14%) in Ta, and by 0.23 eV in Nb, where our DFT code found no binding. In 58 tests of r²SCAN, PBEsol and RPBE on small cells, these settings gave forces within 0.5% of those at 600 eV with the default cores.", "binding_energy_eV": {"PBEsol": 1.04, "r²SCAN": 1.36, "RPBE": 1.2}, "agreement": "All find attraction. They span 0.32 eV, or 27% of their mean size.", "by_place": {"about": "PBEsol's binding at each unlike place that it relaxed, on the relaxations' mesh, plus the finer meshes' change of the best place's binding. So the other rows can be 0.1 eV off.", "columns": ["x from the core's middle (Å)", "y", "the clean site's volume (% over the crystal's)", "nearest atoms", "binding (eV)"], "rows": [[1.0, -1.3, -4.2, "9 Zr at 2.70–3.23 Å", 1.04], [-2.0, -1.3, -4.0, "9 Zr at 2.70–3.24 Å", 1.02], [19.2, 3.0, 0.0, "12 Zr at 3.02–3.22 Å", 0.07, "between the dislocations"], [1.1, 2.3, 9.0, "8 Zr at 2.65–3.31 Å", -0.13]]}, "structures_in_PBEsol": {"about": "Of the main states. Atoms are given in Å from the guest, with z along the line, and at the core y normal to {1-100}. The crystal's nearest neighbours are 3.17 Å apart. A Löwdin charge depends on its basis, and suits only a comparison of the two places.", "clean_core": {"atoms_unlike_the_crystal's_by_common_neighbour_analysis_in_5.12_ang_of_line": {"other": 16}}, "at_the_core": {"ang_from_the_core's_middle": 1.6, "side": "the extra half-plane's (compressed)", "clean_site's_Voronoi_volume_percent_over_the_crystal's": -4.2, "nearest_atoms": "9 Zr at 2.70–3.23 Å", "ang_off_its_site": 0.23, "host_atoms_that_moved_over_0.3_bonds": 0, "Lowdin_charge_e": 0.31, "moment_added_to_the_cell_muB": 0.0, "atoms": ["Pt 0.00 0.00 0.00", "Zr 2.69 -0.18 0.00", "Zr -2.69 -0.24 0.00", "Zr 0.09 2.71 0.00", "Zr 0.01 -1.63 2.31", "Zr 0.01 -1.63 -2.31", "Zr -1.49 1.07 -2.61", "Zr -1.49 1.08 2.61", "Zr 1.48 1.09 -2.65", "Zr 1.48 1.09 2.65", "Zr 1.57 -3.01 0.00", "Zr -1.52 -3.04 0.00", "Zr -3.26 2.82 0.00", "Zr -2.97 -1.85 2.57", "Zr -2.98 -1.85 -2.57", "Zr 2.99 -1.85 2.57", "Zr 2.99 -1.85 -2.57", "Zr 3.46 2.85 0.00"]}, "in_the_perfect_crystal": {"nearest_atoms": "12 Zr at 3.06–3.12 Å", "ang_off_its_site": 0.0, "host_atoms_that_moved_over_0.3_bonds": 0, "Lowdin_charge_e": 0.24, "moment_added_to_the_cell_muB": 0.0, "atoms": ["Pt 0.00 0.00 0.00", "Zr 1.53 -0.89 2.49", "Zr -0.01 1.77 2.50", "Zr 1.53 -0.89 -2.50", "Zr -0.01 1.77 -2.51", "Zr -1.54 -0.89 2.50", "Zr -1.54 -0.89 -2.51", "Zr 1.60 2.66 0.00", "Zr -3.11 0.06 0.00", "Zr 3.11 0.05 0.00", "Zr -1.50 -2.72 0.00", "Zr -1.61 2.67 0.00", "Zr 1.51 -2.73 -0.01", "Zr 3.20 1.85 2.58", "Zr 3.20 1.85 -2.59", "Zr -3.21 1.85 2.58", "Zr 0.00 -3.70 2.58", "Zr -3.21 1.85 -2.59", "Zr 0.00 -3.71 -2.59"]}}, "run_times": ["PBEsol relaxation of the host alone in the dipole's cell, with a search for lower electronic states, in our DFT code (648 atoms): 279 s on one H100.", "a search of a defect's sites and shapes, with the learned potential PET-MAD, 2 runs (256 to 648 atoms): 88 to 197 s each on 16 vCPUs (AMD EPYC 9755).", "PBEsol relaxation of the defect in the dipole's cell, with a search for lower electronic states, in our DFT code, 4 runs (648 atoms): 215 to 265 s each on one H100.", "PBEsol single point of the host alone in the dipole's cell, on a finer mesh, in our DFT code (648 atoms): 116 s on one H100.", "PBEsol single point of the defect in the dipole's cell, on a finer mesh, in our DFT code, 2 runs (648 atoms): 109 to 142 s each on one H100.", "r²SCAN single point of the defect in the dipole's cell, with a search for lower electronic states, in our DFT code (648 atoms): 455 s on one H100.", "r²SCAN single point of the host alone in the dipole's cell, with a search for lower electronic states, in our DFT code (648 atoms): 447 s on one H100.", "RPBE single point of the defect in the dipole's cell, with a search for lower electronic states, in our DFT code (648 atoms): 197 s on one H100.", "RPBE single point of the host alone in the dipole's cell, with a search for lower electronic states, in our DFT code (648 atoms): 210 s on one H100.", "PBEsol relaxation of the host alone in the perfect supercell, with a search for lower electronic states, in our DFT code (256 atoms): 39 s on one H100.", "PBEsol relaxation of the defect in the perfect supercell, with a search for lower electronic states, in our DFT code (256 atoms): 48 s on one H100.", "PBEsol single point of the host alone in the perfect supercell, on a finer mesh, in our DFT code (256 atoms): 26 s on one H100.", "PBEsol single point of the defect in the perfect supercell, on a finer mesh, in our DFT code (256 atoms): 30 s on one H100.", "r²SCAN single point of the defect in the perfect supercell, with a search for lower electronic states, in our DFT code (256 atoms): 74 s on one H100.", "r²SCAN single point of the host alone in the perfect supercell, with a search for lower electronic states, in our DFT code (256 atoms): 64 s on one H100.", "RPBE single point of the defect in the perfect supercell, with a search for lower electronic states, in our DFT code (256 atoms): 42 s on one H100.", "RPBE single point of the host alone in the perfect supercell, with a search for lower electronic states, in our DFT code (256 atoms): 40 s on one H100."]}